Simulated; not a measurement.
{"formula": "NaCm(CO3)2", "space_group": "Pmc2_1", "property": "altermagnetism and spin splitting", "method": {"name": "r²SCAN", "program": "dft", "known_error": "Its classing of a given order agreed with a second analysis for all 137 antiferromagnets in our tests, so it is as sure as the calculated order and structure."}, "notes": ["The values leave out spin–orbit coupling.", "The remaining notes are on the crystal's structure and ground state.", "Nearly all the compounds of Cm from which the hull is built are copies of like elements' compounds, so a missing competing phase is likelier than usual.", "The gap in r²SCAN is typically 20 to 30% too narrow, by our tests.", "With spin–orbit coupling a gap in r²SCAN is usually too narrow, so it needn't be nearer the real one than the gap without.", "r²SCAN can choose the wrong magnetic order, or give one to a crystal that really has none."], "caution": "The crystal's structure or ground state is in some doubt; see the notes after the results.", "structure": {"cell": {"a": 5.115, "b": 6.348, "c": 7.035}, "sites": [["Na", "2a", 0, 0.0219, 0], ["Cm", "2b", 0.5, 0.3657, 0.2989], ["C", "2a", 0, 0.4678, 0.9701], ["C", "2b", 0.5, 0.0854, 0.7153], ["O", "2a", 0, 0.3544, 0.3846], ["O", "2b", 0.5, 0.2699, 0.6367], ["O", "4c", 0.2207, 0.3787, 0.0065], ["O", "4c", 0.2869, 0.0112, 0.2525]], "relaxed_in": "r²SCAN", "starting_structure": "a guess, made by putting other elements into another crystal's structure, with its cell estimated from like compounds, by learned potentials and a fit to DFT's volumes"}, "values": {"is_altermagnet": false, "largest_spin_moment_within_a_sphere_μB": 6.54, "best_other_order_less_best_altermagnet_meV_per_magnetic_atom": -0.6}, "ground_state": {"method": "r²SCAN", "program": "dft", "energy_above_hull_meV_per_atom": 0, "magnetic_order": "antiferromagnetic"}, "notes_on_the_results": {"notes": ["In the calculated order, spins are opposed in all of the Cm–Cm pairs at 3.91 Å and in all at 5.11 Å. The real crystal's pattern can be another.", "It isn't an altermagnet, since a translation takes one spin's atoms to the other's, which makes the two spins' bands the same at every k-point. Of the orders that were searched, the best altermagnet lies 0.6 meV per Cm higher. That compares the best order of each sort on the structure and k-points of the search's rougher runs, and so leaves out what each gains by relaxing.", "The remaining notes are on the crystal's structure and ground state.", "The ground state's band edges weren't searched for again with spin–orbit coupling, so its gap with that may be too wide."]}}